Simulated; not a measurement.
{"formula": "Mg3Pt2Sn2", "space_group": "P6_3/mmc", "property": "plasma frequency and Fermi velocity", "method": {"name": "r²SCAN", "program": "The DFT code and BoltzTraP2 26.3.1", "known_error": "In our tests on 28 metals, its plasma frequencies missed the measured ones by 13% in the median and were mostly too high, most of all in the magnets Fe and FeSn, at 1.7 and 2.6 times the measured."}, "notes": ["BoltzTraP2 interpolated the bands from 1127 irreducible k-points. The sums over the Fermi surface are at 300 K, without spin–orbit coupling. The plasma frequency is Drude's, unscreened. All electrons are taken to have one mean free path λ, which isn't calculated. Correlations that make electrons heavier are left out."], "structure": {"cell": {"a": 4.474, "c": 16.206}, "sites": [["Mg", "2c", "1/3", "2/3", 0.25], ["Mg", "4e", 0, 0, 0.1627], ["Pt", "2a", 0, 0, 0], ["Pt", "2d", "1/3", "2/3", 0.75], ["Sn", "4f", "1/3", "2/3", 0.5685]], "relaxed_in": "r²SCAN", "starting_structure": "a guess, made by putting other elements into another crystal's structure, and relaxing or resizing it with learned potentials"}, "values": {"plasma_frequency_eV": 5.01, "rms_fermi_velocity_1e5_m_per_s": 8.22, "resistivity_times_mean_free_path_1e-16_ohm_m2": 16.7, "lowest_plasma_frequency_eV": 3.84, "highest_plasma_frequency_eV": 5.5, "resistivity_times_mean_free_path_along_best_axis_1e-16_ohm_m2": 14.0, "resistivity_times_mean_free_path_along_worst_axis_1e-16_ohm_m2": 27.1}, "ground_state": {"method": "r²SCAN", "program": "dft", "energy_above_hull_meV_per_atom": 68, "magnetic_order": "none"}, "notes_on_the_results": {"notes": ["The plasma frequency is 5.50 eV in the ab plane and 3.84 along c, with a root mean square of 5.01. On their own k-mesh, these sums have 0.28 states per eV and atom at the Fermi level.", "The resistivity times λ is 14.0 × 10⁻¹⁶ Ω m² in the ab plane and 27.1 along c, with a harmonic mean of 16.7."]}, "run_times": {"this_property": ["r²SCAN single point with band energies (14 atoms, 243 k-points, bands at 32 k-points): 19 s on 4 vCPUs (Intel Xeon).", "r²SCAN single point with band energies, 8 runs (14 atoms, 243 k-points): from 11 s (bands at 81 k-points) to 91 s (bands at 320 k-points) on 16 vCPUs, summing to 4.9 min.", "BoltzTraP2, band interpolation and Boltzmann transport, 5 runs (14 atoms, 9 bands): from 8 s (32 irreducible k-points) to 27 s (1,127 irreducible k-points) on 4 vCPUs (AMD EPYC), summing to 75 s.", "Together these used 85 vCPU-minutes."]}}